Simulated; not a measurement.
{"material": "Im-3m Nb(100) on I-42m Zr₃GeO₈(001)", "family": "metals on semiconductors and insulators", "design": {"substrate": "Zr3GeO8", "film": "Nb", "fit": 1}, "method": "One abrupt interface between two stoichiometric slabs in vacuum, at 0 K, with the film strained to the substrate. Indices are on the axes of each space group's standard setting. Each crystal was relaxed beforehand in r²SCAN+rVV10 in VASP. The learned potential PET-MAD ranked its faces and endings, and with D3 chose the arrangement, and but for magnetic metals and some other magnets set the film's thinning and inner displacements and each slab's far face, which DFT holds as they are. r²SCAN+rVV10 in our DFT code (PAW, 480 eV, dipole correction) relaxed up to 6 Å on each side of the interface, and the same atoms of each slab alone, for up to three pairs of endings. The values are those of the pair with the highest work of separation less the cost of its two cuts, which is the potential's less what the bare slabs gain in DFT. Band edges are those of the unstrained bulk crystals in HSE06, plus any spin–orbit shift from r²SCAN in VASP, lined up by the atoms' potentials in each slab's middle, and followed to the interface along any field there.", "check_against_measurements": {"summary": "The barriers were compared with published measurements on 249 pairs, whatever face was measured and with a pair's two barriers related by its measured gap, and were 0.45 eV off for electrons and 0.53 for holes (root mean square), with the largest misses on wide gaps. Their differences between two substrates under one metal beat predicting none, though for electrons only narrowly without the gaps of over 5 eV, but those between two metals on one substrate didn't: they were 0.44 eV off against 0.38, though 70% of those measured at 0.2 eV or more had the right sign. The works were compared with those of 62 pairs, mostly from liquid drops on ceramics or glass and then raised by 28% (the median by which the solid metals' calculated surface energies exceed their liquids' measured surface tensions), and were 0.76 J/m² too high on average, most of all on nitrides, SiC and diamond, and their differences were worse than predicting none (1.04 against 0.54 J/m²). The dipole is unchecked. Where two metals' barriers were calculated to differ by 0.65 eV or more, the measured difference was typically a third of that, so a ranking of metals is the calculation's, and may not hold in real contacts. The 25 electron barriers that were calculated at 0.6 eV or less, with 1.5 eV or more for holes, were 0.5 eV too low on average. About a fifth of the library was added after this comparison: most of its magnets, ordered alloys and semimetals, every crystal of over 24 atoms, and those with Pr, Nd or a noble gas. Eleven electron barriers with those metals, seven of them Cr's, were then 0.77 eV off, or 0.43 without Cr on BN, which was 2.2 eV too low. Three more were stopped unfinished.", "properties": {"electron barrier": {"bar": "missed, with an error in a change of substrate of 0.63 eV, against a bar of 0.40 and 1.31 for predicting no change", "least_change_taken_as_resolved": "0.65 eV"}, "hole barrier": {"bar": "missed, with an error in a change of substrate of 0.80 eV, against a bar of 0.40 and 1.71 for predicting no change", "least_change_taken_as_resolved": "0.8 eV"}}, "failed": {"a barrier's change between two metals on one substrate": "an error of 0.44 eV, against a bar of 0.40 and 0.38 for predicting no change", "work of separation": "an error in a change of 1.04 J/m², against a bar of 0.45 and 0.54 for predicting no change"}}, "known_limit": "Against measurements of liquid metals on crystals with a gap, this method's works of separation did worse than predicting no change. They are those of ideal, clean faces, and can be many times the measured ones, above all on diamond, SiC and nitrides. Our DFT code often warns that a k-mesh, which is shifted off Γ, lacks the crystal's symmetry. For 107 bulk crystals with that warning, the HSE06 gaps were within 0.1 eV of VASP's. Its effect on the slabs is untested.", "warnings": ["Nothing tests how far the two crystals would react in time, or whether this interface could be grown. Other faces, endings or oxygen contents can give very different values."], "caution": "Some of these results are doubtful; see the notes after them.", "substrate": {"formula": "Zr3GeO8", "space_group": "I-42m", "lattice_lengths_A": [5.009, 5.009, 10.454], "face": "(001)", "cells_in_the_ending": 1, "outer_planes_before_relaxing": "O₂, ZrGe at 0.9 Å, O₂ at 1.9 Å, O₂ at 2.6 Å", "on_the_relaxed_bare_face": "each element's outermost atom lies at a depth of 0.0 Å for O, 0.7 Å for Ge and 0.9 Å for Zr", "hse06_gap_eV": 5.72, "r2scan_rvv10_gap_without_spin_orbit_coupling_eV": 4.58, "spin_orbit_coupling_included": true, "bare_ionisation_energy_eV": 8.66, "bare_electron_affinity_eV": 2.94}, "film": {"formula": "Nb", "space_group": "Im-3m", "lattice_lengths_A": [3.294, 3.294, 3.294], "face": "(100)", "cells_in_the_ending": 1, "outer_planes_before_relaxing": "Nb, Nb at 1.6 Å", "note": "The lattice lengths are the unstrained crystal's, and the bare levels the strained film's.", "bare_work_function_eV": 4.0}, "fit": "5 cells of Nb(100) on 2 of Zr₃GeO₈(001), with [012] along [110], in 50.2 Å² and 131 atoms; the film is strained by −3.8% and −3.8% in the plane and +4.3% along its normal", "values": {"electron_barrier_eV": 1.38, "hole_barrier_eV": 4.34, "work_of_separation_J_per_m2": 3.22, "shortest_distance_across_A": 2.04, "interface_dipole_eV": -0.31}, "standard_errors": {}, "definitions": {"electron_barrier_eV": "The substrate's conduction edge less the Fermi level.", "hole_barrier_eV": "The Fermi level less the substrate's valence edge.", "work_of_separation_J_per_m2": "The energy to part the interface into two relaxed slabs, with the film still strained.", "shortest_distance_across_A": "The shortest distance between an atom of the substrate and one of the film.", "interface_dipole_eV": "How far joining raises the film's levels against the substrate's, from where a common vacuum level puts them."}, "search": ["the learned potential PET-MAD, with D3's dispersion, relaxed 32 placings of 2 pairs of endings, and has a work of separation of 3.43 J/m² for this one", "Zr₃GeO₈ ends, before relaxing and in one cell of its face, in O₂, ZrGe at 0.9 Å, O₂ at 1.9 Å, O₂ at 2.6 Å"], "other_endings": ["in the same DFT with Zr₃GeO₈ ending in O₂, Zr₂ at 1.0 Å, O₂ at 1.9 Å, O₂ at 2.6 Å, which ranks 0.92 J/m² behind: electron barrier 1.24 eV, hole barrier 4.48 eV, dipole −0.27 eV and work of separation 2.29 J/m², with a bare ionisation energy of 8.75 eV for Zr₃GeO₈ and Nb–O nearest across (its joined cell's furthest atom, of O, moved 0.65 Å)"], "bonding": "shortest distance across 2.04 Å (Nb–O, the film's atom first); contacts within 1.17 times their covalent radii and 0.7 Å of both atoms' shortest: Nb–O 14.0 per nm² at 2.04–2.36 Å, Nb–Ge 2.0 per nm² at 2.84 Å", "structure": {"cell_A": [[5.009, 5.009, 0.0], [-5.009, 5.009, 0.0], [0.0, 0.0, 46.08]], "symbols": "O O Zr Zr O O O O Zr Ge O O O O Zr Zr O O O O Zr Ge O O O O Zr Zr O O O O Zr Ge O O O O Zr Zr O O O O Zr Ge O O O O Zr Zr O O O O Zr Ge O O O O Zr Zr O O O O Zr Ge O O O O Zr Zr O O O O Zr Ge O O O O Zr Zr O O O O Zr Ge O O Nb Nb Nb Nb Nb Nb Nb Nb Nb Nb Nb Nb Nb Nb Nb Nb Nb Nb Nb Nb Nb Nb Nb Nb Nb Nb Nb Nb Nb Nb Nb Nb Nb Nb Nb", "substrate_atoms": 96, "positions_from_the_learned_potential_A": [[1.16, 1.18, 6.9], [3.84, 3.85, 6.9], [-0.0, 2.51, 7.86], [-2.51, 5.02, 7.86], [-1.5, 6.52, 8.75], [1.5, 3.51, 8.75], [1.07, 1.08, 9.58], [-1.07, 8.94, 9.58], [2.5, 2.51, 10.46], [-0.0, 0.0, 10.49], [1.08, 3.93, 11.4], [-1.08, 6.09, 11.4], [3.49, 3.49, 12.14], [1.52, 1.52, 12.14], [-2.5, 5.01, 13.09], [0.0, 2.5, 13.09], [0.99, 4.02, 14.05], [-0.99, 5.99, 14.05], [3.57, 3.57, 14.77], [1.44, 1.44, 14.77], [0.0, 0.0, 15.71], [2.5, 2.5, 15.71], [-1.44, 6.44, 16.64], [1.44, 3.57, 16.64], [0.99, 0.99, 17.37], [4.02, 4.02, 17.37], [0.0, 2.5, 18.32], [-2.5, 5.01, 18.32], [-1.52, 6.53, 19.27], [1.52, 3.49, 19.27], [1.07, 1.07, 20.0], [3.94, 3.94, 20.0], [2.5, 2.5, 20.94], [0.0, 0.0, 20.94], [1.05, 3.91, 21.88], [-1.05, 6.07, 21.92], [3.44, 3.5, 22.68], [-3.49, 6.51, 22.6], [-2.56, 4.98, 23.54], [0.03, 2.49, 23.5], [0.7, 4.23, 24.39], [-1.3, 6.3, 24.53], [3.08, 4.02, 25.56], [1.12, 1.76, 25.35], [4.81, 5.19, 25.95], [2.17, 2.74, 26.6], [-0.36, 6.26, 27.64], [0.73, 3.88, 27.28], [1.16, 6.19, 6.9], [-1.17, 3.85, 6.9], [-0.0, 7.52, 7.86], [2.5, 5.02, 7.86], [-1.5, 1.51, 8.75], [-3.51, 3.51, 8.75], [1.07, 6.09, 9.58], [-1.07, 3.93, 9.58], [-2.51, 2.51, 10.46], [-0.0, 5.01, 10.49], [-3.93, 3.93, 11.4], [3.93, 6.09, 11.4], [-1.52, 3.49, 12.14], [1.52, 6.53, 12.14], [2.5, 5.01, 13.09], [0.0, 7.51, 13.09], [0.99, 9.03, 14.05], [4.02, 5.99, 14.05], [-1.44, 3.57, 14.77], [1.44, 6.44, 14.77], [0.0, 5.01, 15.71], [-2.5, 2.5, 15.71], [3.57, 6.44, 16.64], [1.44, 8.58, 16.64], [0.99, 5.99, 17.37], [-0.99, 4.02, 17.37], [0.0, 7.51, 18.32], [2.5, 5.01, 18.32], [-1.52, 1.52, 19.27], [-3.49, 3.49, 19.27], [1.07, 6.08, 20.0], [-1.07, 3.94, 20.0], [-2.5, 2.5, 20.94], [0.0, 5.01, 20.94], [1.05, 8.92, 21.88], [-1.04, 1.06, 21.93], [-1.56, 3.49, 22.66], [1.52, 6.51, 22.59], [2.45, 5.0, 23.58], [0.02, 7.49, 23.47], [0.72, 9.21, 24.39], [-1.3, 1.31, 24.55], [-1.9, 3.95, 25.48], [1.15, 6.71, 25.28], [-0.27, 5.19, 25.94], [2.23, 7.63, 26.46], [-0.69, 1.32, 27.56], [0.54, 9.04, 27.49], [-2.95, 3.61, 39.18], [-0.95, 4.62, 37.57], [-1.95, 6.62, 35.87], [-0.95, 4.62, 34.16], [-1.95, 6.62, 32.43], [-0.97, 4.61, 30.7], [-1.81, 6.71, 28.99], [0.05, 2.61, 39.18], [2.06, 3.62, 37.57], [1.06, 5.62, 35.87], [2.06, 3.62, 34.16], [1.05, 5.59, 32.44], [2.08, 3.61, 30.77], [1.0, 5.43, 28.97], [1.05, 5.62, 39.18], [3.06, 6.62, 37.57], [-2.95, 3.62, 35.87], [3.06, 6.62, 34.16], [-2.96, 3.61, 32.44], [3.01, 6.62, 30.8], [-3.15, 3.55, 29.04], [4.06, 4.61, 39.18], [-3.95, 5.62, 37.57], [0.05, 2.62, 35.87], [-3.95, 5.62, 34.16], [0.05, 2.62, 32.43], [-3.95, 5.64, 30.73], [0.02, 2.62, 28.96], [-1.95, 6.62, 39.18], [0.05, 7.62, 37.57], [4.06, 4.62, 35.87], [0.05, 7.63, 34.16], [4.06, 4.64, 32.44], [0.05, 7.62, 30.8], [4.15, 4.76, 29.0]], "relaxed_positions_A": [[1.16, 1.18, 6.9], [3.84, 3.85, 6.9], [-0.0, 2.51, 7.86], [-2.51, 5.02, 7.86], [-1.5, 6.52, 8.75], [1.5, 3.51, 8.75], [1.07, 1.08, 9.58], [-1.07, 8.94, 9.58], [2.5, 2.51, 10.46], [-0.0, 0.0, 10.49], [1.08, 3.93, 11.4], [-1.08, 6.09, 11.4], [3.49, 3.49, 12.14], [1.52, 1.52, 12.14], [-2.5, 5.01, 13.09], [0.0, 2.5, 13.09], [0.99, 4.02, 14.05], [-0.99, 5.99, 14.05], [3.57, 3.57, 14.77], [1.44, 1.44, 14.77], [0.0, 0.0, 15.71], [2.5, 2.5, 15.71], [-1.44, 6.44, 16.64], [1.44, 3.57, 16.64], [0.99, 0.99, 17.37], [4.02, 4.02, 17.37], [0.0, 2.5, 18.32], [-2.5, 5.01, 18.32], [-1.52, 6.53, 19.27], [1.52, 3.49, 19.27], [1.07, 1.07, 20.0], [3.94, 3.94, 20.0], [2.5, 2.5, 20.94], [0.0, 0.0, 20.94], [1.06, 3.91, 21.84], [-1.05, 6.08, 21.89], [3.45, 3.51, 22.65], [-3.49, 6.53, 22.6], [-2.53, 4.98, 23.55], [0.04, 2.52, 23.52], [0.74, 4.25, 24.36], [-1.29, 6.32, 24.5], [3.1, 4.04, 25.56], [1.12, 1.81, 25.41], [4.86, 5.2, 25.99], [2.14, 2.83, 26.65], [-0.46, 6.21, 27.65], [0.69, 3.88, 27.28], [1.16, 6.19, 6.9], [-1.17, 3.85, 6.9], [-0.0, 7.52, 7.86], [2.5, 5.02, 7.86], [-1.5, 1.51, 8.75], [-3.51, 3.51, 8.75], [1.07, 6.09, 9.58], [-1.07, 3.93, 9.58], [-2.51, 2.51, 10.46], [-0.0, 5.01, 10.49], [-3.93, 3.93, 11.4], [3.93, 6.09, 11.4], [-1.52, 3.49, 12.14], [1.52, 6.53, 12.14], [2.5, 5.01, 13.09], [0.0, 7.51, 13.09], [0.99, 9.03, 14.05], [4.02, 5.99, 14.05], [-1.44, 3.57, 14.77], [1.44, 6.44, 14.77], [0.0, 5.01, 15.71], [-2.5, 2.5, 15.71], [3.57, 6.44, 16.64], [1.44, 8.58, 16.64], [0.99, 5.99, 17.37], [-0.99, 4.02, 17.37], [0.0, 7.51, 18.32], [2.5, 5.01, 18.32], [-1.52, 1.52, 19.27], [-3.49, 3.49, 19.27], [1.07, 6.08, 20.0], [-1.07, 3.94, 20.0], [-2.5, 2.5, 20.94], [0.0, 5.01, 20.94], [1.06, 8.92, 21.83], [-1.04, 1.07, 21.89], [-1.55, 3.49, 22.62], [1.52, 6.51, 22.57], [2.48, 5.01, 23.59], [0.04, 7.51, 23.49], [0.73, 9.25, 24.34], [-1.24, 1.28, 24.51], [-1.84, 3.97, 25.39], [1.14, 6.74, 25.27], [-0.24, 5.23, 25.93], [2.26, 7.7, 26.46], [-0.61, 1.05, 27.73], [0.99, 8.96, 27.17], [-3.04, 3.62, 39.27], [-1.04, 4.62, 37.66], [-2.04, 6.63, 35.96], [-1.04, 4.63, 34.25], [-2.04, 6.62, 32.54], [-1.09, 4.57, 30.77], [-1.85, 6.84, 29.01], [-0.04, 2.62, 39.27], [1.97, 3.62, 37.66], [0.97, 5.63, 35.96], [1.97, 3.63, 34.25], [0.94, 5.6, 32.54], [1.93, 3.59, 30.9], [0.83, 5.41, 29.07], [0.97, 5.62, 39.27], [2.97, 6.63, 37.66], [-3.04, 3.62, 35.96], [2.97, 6.63, 34.25], [-3.04, 3.62, 32.52], [2.91, 6.6, 30.85], [-3.24, 3.52, 29.13], [3.97, 4.62, 39.27], [-4.04, 5.63, 37.66], [-0.03, 2.62, 35.96], [-4.04, 5.63, 34.25], [-0.05, 2.6, 32.52], [-4.01, 5.61, 30.83], [0.03, 2.51, 29.06], [-2.04, 6.62, 39.27], [-0.03, 7.63, 37.66], [3.97, 4.63, 35.96], [-0.03, 7.63, 34.25], [3.95, 4.63, 32.56], [-0.05, 7.63, 30.89], [3.87, 4.72, 29.18]], "largest_force_eV_per_A": 0.077}, "notes_on_the_results": {"warnings": ["The crystals have begun to react or mix, and the values include that. These atoms have lost at least half of their shortest bonds to their own crystal, and are bonded to the other: 2 O of Zr₃GeO₈ (from Ge to Nb)."]}, "run_times": ["structure search with the learned potential PET-MAD and D3 (131 atoms): 345 s on 16 vCPUs (AMD EPYC).", "r²SCAN+rVV10 potentials and edges of a bulk crystal in our DFT code (12 atoms): 9 s on 16 vCPUs (Intel Xeon).", "HSE06 band edges of a bulk crystal in our DFT code (12 atoms): 13 s on 16 vCPUs (AMD EPYC).", "r²SCAN+rVV10 relaxation of a slab in our DFT code, 5 runs (35 to 131 atoms): 35 to 750 s each on 16 vCPUs (Intel Xeon).", "r²SCAN+rVV10 single point of a slab in our DFT code, 2 runs (131 atoms): 220 to 224 s each on 60 vCPUs (AMD EPYC).", "r²SCAN+rVV10 single point of a slab in our DFT code, 3 runs (35 to 96 atoms): 43 to 194 s each on 16 vCPUs (Intel Xeon)."]}